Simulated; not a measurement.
{"material": "P4/mmm MnPt(001) on I4mm BaSrTi₂O₆(110) [perovskite (100)]", "family": "metals on semiconductors and insulators", "design": {"substrate": "BaSrTi2O6", "film": "MnPt", "fit": 1}, "method": "One abrupt interface between two stoichiometric slabs in vacuum, at 0 K, with the film strained to the substrate. Indices are on the axes of each space group's standard setting. Each crystal was relaxed beforehand in r²SCAN+rVV10 in VASP. The learned potential PET-MAD ranked its faces and endings, and with D3 chose the arrangement, and but for magnetic metals and some other magnets set the film's thinning and inner displacements and each slab's far face, which DFT holds as they are. r²SCAN+rVV10 in our DFT code (PAW, 480 eV, dipole correction) relaxed up to 6 Å on each side of the interface, and the same atoms of each slab alone, for up to three pairs of endings. The values are those of the pair with the highest work of separation less the cost of its two cuts, which is the potential's less what the bare slabs gain in DFT. Band edges are those of the unstrained bulk crystals in HSE06, plus any spin–orbit shift from r²SCAN in VASP, lined up by the atoms' potentials in each slab's middle, and followed to the interface along any field there.", "check_against_measurements": {"summary": "The barriers were compared with published measurements on 249 pairs, whatever face was measured and with a pair's two barriers related by its measured gap, and were 0.45 eV off for electrons and 0.53 for holes (root mean square), with the largest misses on wide gaps. Their differences between two substrates under one metal beat predicting none, though for electrons only narrowly without the gaps of over 5 eV, but those between two metals on one substrate didn't: they were 0.44 eV off against 0.38, though 70% of those measured at 0.2 eV or more had the right sign. The works were compared with those of 62 pairs, mostly from liquid drops on ceramics or glass and then raised by 28% (the median by which the solid metals' calculated surface energies exceed their liquids' measured surface tensions), and were 0.76 J/m² too high on average, most of all on nitrides, SiC and diamond, and their differences were worse than predicting none (1.04 against 0.54 J/m²). The dipole is unchecked. Where two metals' barriers were calculated to differ by 0.65 eV or more, the measured difference was typically a third of that, so a ranking of metals is the calculation's, and may not hold in real contacts. The 25 electron barriers that were calculated at 0.6 eV or less, with 1.5 eV or more for holes, were 0.5 eV too low on average. About a fifth of the library was added after this comparison: most of its magnets, ordered alloys and semimetals, every crystal of over 24 atoms, and those with Pr, Nd or a noble gas. Eleven electron barriers with those metals, seven of them Cr's, were then 0.77 eV off, or 0.43 without Cr on BN, which was 2.2 eV too low. Three more were stopped unfinished.", "properties": {"electron barrier": {"bar": "missed, with an error in a change of substrate of 0.63 eV, against a bar of 0.40 and 1.31 for predicting no change", "least_change_taken_as_resolved": "0.65 eV"}, "hole barrier": {"bar": "missed, with an error in a change of substrate of 0.80 eV, against a bar of 0.40 and 1.71 for predicting no change", "least_change_taken_as_resolved": "0.8 eV"}}, "failed": {"a barrier's change between two metals on one substrate": "an error of 0.44 eV, against a bar of 0.40 and 0.38 for predicting no change", "work of separation": "an error in a change of 1.04 J/m², against a bar of 0.45 and 0.54 for predicting no change"}}, "known_limit": "Against measurements of liquid metals on crystals with a gap, this method's works of separation did worse than predicting no change. They are those of ideal, clean faces, and can be many times the measured ones, above all on diamond, SiC and nitrides. Our DFT code often warns that a k-mesh, which is shifted off Γ, lacks the crystal's symmetry. For 107 bulk crystals with that warning, the HSE06 gaps were within 0.1 eV of VASP's. Its effect on the slabs is untested.", "warnings": ["r²SCAN often makes a magnetic metal's moments too large, as it may MnPt's.", "BaSrTi₂O₆ is a small ordered cell, which stands for a crystal whose mixed atoms are usually disordered. Its gap and band edges may differ from a random one's by a few tenths of an eV.", "Nothing tests how far the two crystals would react in time, or whether this interface could be grown. Other faces, endings or oxygen contents can give very different values."], "caution": "Some of these results are doubtful; see the notes after them.", "substrate": {"formula": "BaSrTi2O6", "space_group": "I4mm", "lattice_lengths_A": [5.577, 5.577, 7.928], "face": "(110)", "cells_in_the_ending": 1, "outer_planes_before_relaxing": "Ti₂O₄, BaSrO₂ at 2.0 Å", "on_the_relaxed_bare_face": "each element's outermost atom lies at a depth of 0.0 Å for O, 0.1 Å for Ti, 1.8 Å for Sr and 1.9 Å for Ba", "hse06_gap_eV": 3.31, "r2scan_rvv10_gap_without_spin_orbit_coupling_eV": 2.23, "spin_orbit_coupling_included": true, "bare_ionisation_energy_eV": 7.32, "bare_electron_affinity_eV": 4.01}, "film": {"formula": "MnPt", "space_group": "P4/mmm", "lattice_lengths_A": [2.826, 2.826, 3.649], "face": "(001)", "cells_in_the_ending": 1, "outer_planes_before_relaxing": "Mn₂, Pt₂ at 1.8 Å", "on_the_relaxed_bare_face": "each element's outermost atom lies at a depth of 0.0 Å for Mn and 1.8 Å for Pt", "note": "The lattice lengths are the unstrained crystal's, and the bare levels the strained film's.", "bare_work_function_eV": 4.57}, "fit": "2 cells of MnPt(001) on 1 of BaSrTi₂O₆(110), with [100] along [1-11], in 31.3 Å² and 82 atoms; the film is strained by −0.8% and −1.3% in the plane and +1.2% along its normal", "values": {"electron_barrier_eV": 0.2, "hole_barrier_eV": 3.11, "work_of_separation_J_per_m2": 2.37, "shortest_distance_across_A": 1.97, "interface_dipole_eV": 0.36}, "standard_errors": {"electron_barrier_eV": 0.2, "hole_barrier_eV": 0.2, "interface_dipole_eV": 0.2}, "definitions": {"electron_barrier_eV": "The substrate's conduction edge less the Fermi level.", "hole_barrier_eV": "The Fermi level less the substrate's valence edge.", "work_of_separation_J_per_m2": "The energy to part the interface into two relaxed slabs, with the film still strained.", "shortest_distance_across_A": "The shortest distance between an atom of the substrate and one of the film.", "interface_dipole_eV": "How far joining raises the film's levels against the substrate's, from where a common vacuum level puts them.", "standard_errors": "Rough allowances for tied endings, a field in a slab, charge in r²SCAN's bands or a semimetal's gap on the k-mesh. They aren't statistical, and leave out the method's own error."}, "search": ["the learned potential PET-MAD, with D3's dispersion, relaxed 32 placings of 4 pairs of endings, and has a work of separation of 4.69 J/m² for this one", "BaSrTi₂O₆ ends, before relaxing and in one cell of its face, in Ti₂O₄, BaSrO₂ at 2.0 Å", "MnPt ends, before relaxing and in one cell of its face, in Mn₂, Pt₂ at 1.8 Å", "BaSrTi₂O₆'s indices are on its ordered cell's axes, and its (110) is the (100) face of its parent perovskite", "the potential has no spin, and was given V in place of Mn", "in the search, magnetic MnPt kept its bulk's structure throughout"], "other_endings": [], "bonding": "shortest distance across 1.97 Å (Mn–O, the film's atom first); contacts within 1.17 times their covalent radii and 0.7 Å of both atoms' shortest: Mn–O 12.8 per nm² at 1.97–2.01 Å", "magnetism": ["bulk MnPt is antiferromagnetic, with 4.0 µB on Mn, which came lowest from 6 collinear starts in VASP's r²SCAN before it was relaxed, by 72 meV for each magnetic atom; longer and non-collinear orders weren't tried, and the real crystal's may differ", "in our DFT code's spheres, which differ from VASP's, its magnetic atoms nearest the interface have 3.4 µB on Mn, against 4.2 µB on Mn at the bare face; inside the slab they have 4.0 µB on Mn", "MnPt's cells are counted as magnetic ones, and its slab's moments needn't cancel", "with spins started as in the bulk, the joined cell has 1.4 µB, and its parts 0.0"], "moments_of_the_structures_atoms_bohr_magnetons": [0.0, 0.0, 0.0, 0.0, -0.0, 0.0, 0.0, -0.0, -0.0, -0.0, 0.0, 0.0, 0.0, 0.0, -0.0, 0.0, 0.0, -0.0, -0.0, -0.0, 0.0, 0.0, -0.0, -0.0, -0.0, 0.02, 0.02, -0.0, -0.0, -0.0, 0.0, 0.0, -0.0, -0.0, -0.01, 0.11, 0.11, -0.01, -0.01, -0.01, 0.0, 0.0, -0.01, -0.01, -0.0, 0.26, 0.27, -0.02, -0.02, -0.0, 0.0, -0.0, 4.0, -4.0, 0.0, -0.0, 4.01, -4.0, 0.0, -0.0, 3.98, -3.97, 0.02, 0.02, 3.45, -3.44, 0.0, -0.0, 4.0, -4.0, 0.0, -0.0, 4.01, -4.0, 0.0, -0.0, 3.98, -3.97, 0.02, 0.01, 3.45, -3.44], "structure": {"cell_A": [[5.592, 0.0, 0.0], [-0.029, 5.591, 0.0], [0.0, 0.0, 46.08]], "symbols": "Ba Sr O O O Ti Ti O O O Ba Sr O O O Ti Ti O O O Ba Sr O O O Ti Ti O O O Ba Sr O O O Ti Ti O O O Ba Sr O O O Ti Ti O O O Pt Pt Mn Mn Pt Pt Mn Mn Pt Pt Mn Mn Pt Pt Mn Mn Pt Pt Mn Mn Pt Pt Mn Mn Pt Pt Mn Mn Pt Pt Mn Mn", "substrate_atoms": 50, "positions_from_the_learned_potential_A": [[2.77, 2.82, 6.75], [0.0, 0.01, 7.03], [2.72, 0.03, 6.76], [5.54, 2.87, 6.76], [1.34, 4.23, 8.7], [2.79, 0.01, 8.66], [-0.01, 2.8, 8.66], [4.12, 4.24, 8.68], [1.35, 1.45, 8.68], [4.15, 1.43, 8.67], [5.57, 0.02, 10.71], [2.78, 2.81, 10.71], [5.51, 2.84, 10.69], [2.75, 0.06, 10.69], [4.13, 1.45, 12.64], [-0.01, 2.79, 12.64], [2.77, 5.59, 12.64], [1.33, 1.46, 12.64], [4.11, 4.25, 12.64], [1.32, 4.25, 12.65], [2.76, 2.82, 14.61], [5.58, 0.01, 14.61], [2.74, 0.05, 14.61], [5.53, 2.85, 14.61], [1.32, 4.25, 16.58], [2.77, 5.59, 16.59], [-0.01, 2.79, 16.59], [4.11, 4.25, 16.59], [1.33, 1.46, 16.59], [4.13, 1.45, 16.59], [5.57, 0.02, 18.56], [2.77, 2.8, 18.56], [5.52, 2.84, 18.56], [2.75, 0.06, 18.56], [4.14, 1.44, 20.54], [5.57, 2.8, 20.51], [2.79, 0.01, 20.51], [1.33, 1.45, 20.54], [4.11, 4.25, 20.54], [1.32, 4.24, 20.54], [2.75, 2.83, 22.49], [5.57, 0.02, 22.45], [2.75, 0.04, 22.49], [5.53, 2.85, 22.49], [1.32, 4.25, 24.51], [2.76, 0.04, 24.46], [5.54, 2.83, 24.46], [4.15, 4.25, 24.52], [1.34, 1.42, 24.51], [4.16, 1.43, 24.51], [5.54, 2.84, 39.33], [2.74, 2.84, 39.33], [1.34, 4.23, 37.49], [1.35, 1.44, 37.49], [5.54, 2.84, 35.64], [2.74, 2.84, 35.64], [1.34, 4.23, 33.79], [1.35, 1.44, 33.79], [5.54, 2.84, 31.95], [2.74, 2.84, 31.95], [1.34, 4.23, 30.1], [1.35, 1.44, 30.1], [5.54, 2.84, 28.26], [2.74, 2.84, 28.26], [1.34, 4.23, 26.41], [1.35, 1.44, 26.41], [2.75, 0.04, 39.33], [5.55, 0.04, 39.33], [4.15, 1.44, 37.49], [4.13, 4.23, 37.49], [2.75, 0.04, 35.64], [5.55, 0.04, 35.64], [4.15, 1.44, 33.79], [4.13, 4.23, 33.79], [2.75, 0.04, 31.95], [5.55, 0.04, 31.95], [4.15, 1.44, 30.1], [4.13, 4.23, 30.1], [2.75, 0.04, 28.26], [5.55, 0.04, 28.26], [4.15, 1.44, 26.41], [4.13, 4.23, 26.41]], "relaxed_positions_A": [[2.77, 2.82, 6.75], [0.0, 0.01, 7.03], [2.72, 0.03, 6.76], [5.54, 2.87, 6.76], [1.34, 4.23, 8.7], [2.79, 0.01, 8.66], [-0.01, 2.8, 8.66], [4.12, 4.24, 8.68], [1.35, 1.45, 8.68], [4.15, 1.43, 8.67], [5.57, 0.02, 10.71], [2.78, 2.81, 10.71], [5.51, 2.84, 10.69], [2.75, 0.06, 10.69], [4.13, 1.45, 12.64], [-0.01, 2.79, 12.64], [2.77, 5.59, 12.64], [1.33, 1.46, 12.64], [4.11, 4.25, 12.64], [1.32, 4.25, 12.65], [2.76, 2.82, 14.61], [5.58, 0.01, 14.61], [2.74, 0.05, 14.61], [5.53, 2.85, 14.61], [1.32, 4.25, 16.58], [2.77, 5.59, 16.59], [-0.01, 2.79, 16.59], [4.11, 4.25, 16.59], [1.33, 1.46, 16.59], [4.13, 1.45, 16.59], [5.57, 0.02, 18.56], [2.77, 2.8, 18.56], [5.52, 2.84, 18.56], [2.75, 0.06, 18.56], [4.14, 1.44, 20.56], [5.55, 2.82, 20.5], [2.77, 0.02, 20.5], [1.34, 1.45, 20.54], [4.12, 4.24, 20.54], [1.33, 4.24, 20.56], [2.74, 2.83, 22.49], [5.56, 0.03, 22.46], [2.75, 0.04, 22.52], [5.54, 2.84, 22.52], [1.33, 4.24, 24.58], [2.75, 0.04, 24.41], [5.54, 2.84, 24.41], [4.15, 4.25, 24.52], [1.33, 1.42, 24.52], [4.15, 1.43, 24.58], [5.54, 2.84, 39.39], [2.74, 2.84, 39.39], [1.34, 4.23, 37.54], [1.35, 1.44, 37.54], [5.54, 2.84, 35.7], [2.74, 2.84, 35.7], [1.34, 4.23, 33.85], [1.35, 1.44, 33.85], [5.54, 2.84, 32.01], [2.74, 2.84, 32.01], [1.34, 4.23, 30.18], [1.35, 1.44, 30.18], [5.54, 2.84, 28.3], [2.74, 2.84, 28.33], [1.34, 4.23, 26.56], [1.35, 1.44, 26.53], [2.76, 0.04, 39.39], [5.55, 0.04, 39.39], [4.15, 1.44, 37.54], [4.13, 4.23, 37.54], [2.76, 0.04, 35.7], [5.55, 0.04, 35.7], [4.15, 1.44, 33.85], [4.13, 4.23, 33.85], [2.76, 0.04, 32.01], [5.55, 0.04, 32.01], [4.15, 1.44, 30.18], [4.13, 4.23, 30.18], [2.76, 0.04, 28.3], [5.55, 0.04, 28.33], [4.14, 1.44, 26.56], [4.13, 4.23, 26.53]], "largest_force_eV_per_A": 0.051}, "notes_on_the_results": {"warnings": ["The Fermi level has reached r²SCAN's own conduction band, whose carriers hold it back, so the barriers are less sure. The edges are read just behind the relaxed atoms."]}, "run_times": ["structure search with the learned potential PET-MAD and D3 (82 atoms): 199 s on 16 vCPUs (AMD EPYC).", "r²SCAN+rVV10 potentials and edges of a bulk crystal in our DFT code (10 atoms): 10 s on 16 vCPUs (AMD EPYC).", "HSE06 band edges of a bulk crystal in our DFT code (10 atoms): 11 s on 16 vCPUs (AMD EPYC).", "r²SCAN+rVV10 relaxation of a slab in our DFT code, 3 runs (32 to 82 atoms): 52 to 1,426 s each on 16 vCPUs (AMD EPYC).", "r²SCAN+rVV10 single point of a slab in our DFT code, 3 runs (32 to 82 atoms): 38 to 294 s each on 16 vCPUs (AMD EPYC)."]}